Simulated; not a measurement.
{"formula": "GeTa2O6", "space_group": "Cc", "property": "elastic stiffness", "method": {"name": "r²SCAN, from the stresses under strains of about 1% with the atoms relaxed, at 0 K", "program": "dft", "known_error": "In our tests of r²SCAN on semiconductors and insulators without moments, the bulk modulus was typically 6% from the measured one (167 crystals), and the shear modulus 4%, mostly too high (57)."}, "notes": ["The constants are the independent ones, in Voigt's notation, with x along a and y in the plane of a and b.", "The first three moduli are a polycrystal's, as Hill's means of Reuss's and Voigt's bounds, and they give the sound speeds and the Debye temperature. The hydrostatic bulk modulus is a single crystal's, in the limit of zero pressure. The minimum conductivity is Cahill's estimate of what vibrations alone would carry in the same solid fully disordered, at high temperature, and isn't the crystal's.", "An elastically stable crystal can still have unstable vibrations.", "The values leave out spin–orbit coupling.", "The remaining notes are on the crystal's structure and ground state.", "The gap in r²SCAN is typically 20 to 30% too narrow, by our tests."], "structure": {"cell": {"a": 16.899, "b": 4.856, "c": 5.547, "beta": 90.03}, "sites": [["Ge", "4a", 0, 0.1913, 0], ["Ta", "4a", 0.1637, 0.2474, 0.3717], ["Ta", "4a", 0.3269, 0.2544, 0.034], ["O", "4a", 0.0618, 0.0776, 0.299], ["O", "4a", 0.1348, 0.4577, 0.6353], ["O", "4a", 0.2104, 0.0628, 0.0494], ["O", "4a", 0.2739, 0.4359, 0.3448], ["O", "4a", 0.3503, 0.0441, 0.7606], ["O", "4a", 0.4235, 0.4245, 0.0806]], "relaxed_in": "r²SCAN", "starting_structure": "a guess, made by putting other elements into another crystal's structure, and relaxing or resizing it with learned potentials"}, "values": {"bulk_modulus_GPa": 124, "shear_modulus_GPa": 72.4, "young_modulus_GPa": 182, "poisson_ratio": 0.26, "elastically_stable": true, "elastic_constants_GPa": {"C11": 218, "C12": 82.7, "C13": 58.3, "C22": 219, "C23": 97.1, "C33": 218, "C44": 119, "C55": 57.0, "C66": 64.0, "C15": 13.2, "C25": 9.3, "C35": 18.2, "C46": 14.6}, "density_g_per_cm3": 7.74, "hydrostatic_bulk_modulus_GPa": 122, "bulk_modulus_bounds_GPa": [122, 126], "shear_modulus_bounds_GPa": [68.9, 75.8], "universal_anisotropy_index": 0.53, "bulk_over_shear_modulus": 1.71, "young_moduli_along_x_y_z_GPa": [183, 160, 170], "linear_compressibilities_along_x_y_z_per_TPa": [3.09, 2.17, 2.96], "longitudinal_sound_speed_km_per_s": 5.33, "transverse_sound_speed_km_per_s": 3.06, "mean_sound_speed_km_per_s": 3.4, "debye_temperature_K": 434, "minimum_lattice_thermal_conductivity_W_per_m_K": 1.2}, "ground_state": {"method": "r²SCAN", "program": "dft", "energy_above_hull_meV_per_atom": 18, "magnetic_order": "none"}, "run_times": {"this_property": ["r²SCAN relaxation in a fixed cell for the elastic constants, 9 runs (18 atoms, 100 k-points): from 18 s (3 steps) to 2.8 min (7 steps) on 16 vCPUs, summing to 12 min."]}}